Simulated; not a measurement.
{"formula": "BaY5Zn6", "space_group": "Cmmm", "property": "Bader charges", "method": {"name": "r²SCAN, with Bader's analysis of the density", "program": "our DFT code", "known_error": "In our tests on over 100 crystals, our DFT code's and VASP's mean charges of an element differed by 0.01 e in the median, and by about 0.3 e at most, in perchlorates, where our DFT code's match a calculation with all the electrons."}, "notes": ["Sites are numbered by element in the order of the structure's list, and are given only where an element's atoms differ by 0.05 e or more.", "A Bader charge is not an oxidation state: in a salt it's usually smaller, and in an alloy it also counts how the atoms share the space.", "Our own script averages the atoms' charges, and gives any maximum of the density on a bond between two like atoms of a non-metal or metalloid to those atoms.", "Electrons between the atoms, as in an electride, count as an atom's unless the density has a maximum there."], "values": {"mean_charges_e": {"Ba": 0.96, "Y": 1.47, "Zn": -1.39}, "charges_of_unlike_sites_e": {"Zn1": -1.44, "Zn2": -1.36}, "mean_basin_volumes_Å3": {"Ba": 26.5, "Y": 18.3, "Zn": 28.5}}, "structure": {"cell": {"a": 5.128, "b": 15.573, "c": 7.244}, "sites": [["Ba", "2a", 0, 0, 0], ["Y", "2d", 0, 0, 0.5], ["Y", "4i", 0, 0.3305, 0], ["Y", "4j", 0, 0.3387, 0.5], ["Zn", "4l", 0, 0.5, 0.276], ["Zn", "8n", 0, 0.1769, 0.2678]], "relaxed_in": "r²SCAN", "starting_structure": "a guess, made by putting other elements into a known structure and scaling its cell"}, "ground_state": {"method": "r²SCAN", "program": "our DFT code", "energy_above_hull_meV_per_atom": 85, "magnetic_order": "none"}, "run_times": {"this_property": ["Our DFT code, r²SCAN single point with Bader charges (12 atoms, 320 k-points): 14 s on 16 vCPUs (AMD EPYC)."]}}